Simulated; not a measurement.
{"formula": "Sr8CoMn2N8", "space_group": "C2/m", "property": "plasma frequency and Fermi velocity", "method": {"name": "r²SCAN", "program": "The DFT code and BoltzTraP2 26.3.1", "known_error": "In our tests on 28 metals, its plasma frequencies missed the measured ones by 13% in the median and were mostly too high, most of all in the magnets Fe and FeSn, at 1.7 and 2.6 times the measured."}, "notes": ["BoltzTraP2 interpolated the bands from 432 irreducible k-points. The sums over the Fermi surface are at 300 K, without spin–orbit coupling. The plasma frequency is Drude's, unscreened. All electrons are taken to have one mean free path λ, which isn't calculated. Correlations that make electrons heavier are left out.", "These are the figures of the magnetic order that is given, and can change much with that order.", "The remaining notes are on the crystal's structure and ground state.", "r²SCAN can give a metal moments that are too large, or that the real one lacks, and can choose the wrong order."], "caution": "Some of these results are doubtful; see the notes after them.", "values": {"plasma_frequency_eV": 1.01, "rms_fermi_velocity_1e5_m_per_s": 1.78, "resistivity_times_mean_free_path_1e-16_ohm_m2": 92.2, "lowest_plasma_frequency_eV": 0.12, "highest_plasma_frequency_eV": 1.71, "resistivity_times_mean_free_path_along_best_axis_1e-16_ohm_m2": 32.5, "resistivity_times_mean_free_path_along_worst_axis_1e-16_ohm_m2": null, "spin_polarisation_of_current_percent": 100}, "structure": {"cell": {"a": 18.62, "b": 5.307, "c": 7.473, "beta": 105.44}, "sites": [["Sr", "4i", 0.0969, 0, 0.4656], ["Sr", "4i", 0.1649, 0, 0.97], ["Sr", "4i", 0.2993, 0, 0.6925], ["Sr", "4i", 0.4735, 0, 0.2408], ["Co", "2a", 0, 0, 0], ["Mn", "4i", 0.3128, 0, 0.2918], ["N", "4i", 0.0238, 0, 0.7842], ["N", "4i", 0.2246, 0, 0.3297], ["N", "4i", 0.3238, 0, 0.0724], ["N", "4i", 0.3925, 0, 0.4854]], "relaxed_in": "r²SCAN", "starting_structure": "a guess, made by putting other elements into another crystal's structure, and relaxing or resizing it with learned potentials"}, "ground_state": {"method": "r²SCAN", "program": "dft", "energy_above_hull_meV_per_atom": 0, "magnetic_order": "ferrimagnetic", "kind_of_order_is_decided_in_this_method": false}, "notes_on_the_results": {"notes": ["The plasma frequency is 1.71 eV along b, 0.31 at 4° from a and 0.12 at 4° from the normal to the ab plane, with a root mean square of 1.01.", "The resistivity times λ is 32.5 × 10⁻¹⁶ Ω m² along b, 654 at 4° from a and 3900 at 4° from the normal to the ab plane, with a harmonic mean of 92.2. A product of over 999 isn't given as a value, since it is only rough, and the k-mesh's noise can make it far too low.", "The mean plasma frequency is 1.01 eV for the majority spin and 0.00 eV for the minority spin, which add in squares. In these sums the two spins have 0.23 and 0.00 states per eV and atom. With one relaxation time, the current's spin polarisation is 100%, in favour of the majority spin.", "A plasma frequency under 0.2 eV may be mostly the k-mesh's noise.", "Its free electrons move almost only along one direction. Such a metal often opens a gap by a Peierls distortion, which needs a larger cell or less symmetry than the relaxation allows.", "The remaining notes are on the crystal's structure and ground state.", "The magnetic order is undecided, since the lowest states are too close to rank with confidence.", "Without a U, r²SCAN may turn an insulating nitride with moments into a metal: in our tests HSE06 opened a gap of over 0.3 eV in 12 of 40 such metals."]}, "run_times": {"this_property": ["r²SCAN single point with band energies, 5 runs (19 atoms, 288 k-points, spin-polarised): from 45 s (bands at 165 k-points) to 83 s (bands at 320 k-points) on 16 vCPUs (AMD EPYC), summing to 5.5 min.", "BoltzTraP2, band interpolation and Boltzmann transport, 3 runs (19 atoms, 8 bands): from 3 s (58 irreducible k-points) to 3 s (432 irreducible k-points) on 4 vCPUs (AMD EPYC), summing to 9 s.", "Together these used 88 vCPU-minutes."]}}